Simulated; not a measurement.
{"material": "P-3m1 Pr₂O₃(0001) on Fm-3m Mg₂Ge(111)", "family": "junctions of semiconductors and insulators", "design": {"substrate": "Mg2Ge", "film": "Pr2O3", "fit": 1}, "method": "One abrupt interface between two stoichiometric slabs in vacuum, at 0 K, with the film strained to the substrate. Indices are on the axes of each space group's standard setting. Each crystal was relaxed beforehand in r²SCAN+rVV10 in VASP. The learned potential PET-MAD ranked its faces and endings, and with D3 chose the arrangement, and but for magnetic metals and some other magnets set the film's thinning and inner displacements and each slab's far face, which DFT holds as they are. r²SCAN+rVV10 in our DFT code (PAW, 480 eV, dipole correction) relaxed up to 6 Å on each side of the interface, and the same atoms of each slab alone, for up to three pairs of endings. The values are those of the pair with the highest work of separation less the cost of its two cuts, which is the potential's less what the bare slabs gain in DFT. Band edges are those of the unstrained bulk crystals in HSE06, plus any spin–orbit shift from r²SCAN in VASP, lined up by the atoms' potentials in each slab's middle, and followed to the interface along any field there.", "check_against_measurements": {"summary": "The valence offsets were compared with published measurements on 103 pairs, whatever face was measured, and the conduction offsets on 40, many of them derived from measured gaps. They were 0.91 and 0.93 eV off (root mean square). Half of the valence offsets were within 0.38 eV, but 19 missed by over 1 eV, and the worst by 3.9 eV. Sorted afterwards, those with a face that is said to be made neutral by a partly filled plane, or with a warning of a field, did no better than predicting no change, and those with a gap of over 6 eV were about 1.2 eV off. The work and the dipole are unchecked. About a fifth of the library was added after this comparison: most of its magnets, ordered alloys and semimetals, every crystal of over 24 atoms, and those with Pr, Nd or a noble gas.", "properties": {"valence offset": {"bar": "missed, with a mean error in a change of 0.92 eV, against a bar of 0.35 and 1.76 for predicting no change", "least_change_taken_as_resolved": "0.95 eV"}, "conduction offset": {"bar": "missed, with a mean error in a change of 0.70 eV, against a bar of 0.35 and 1.42 for predicting no change", "least_change_taken_as_resolved": "0.95 eV"}}}, "known_limit": "Our DFT code often warns that a k-mesh, which is shifted off Γ, lacks the crystal's symmetry. For 107 bulk crystals with that warning, the HSE06 gaps were within 0.1 eV of VASP's. Its effect on the slabs is untested.", "warnings": ["The 4f electrons of Pr are held in the core, as for a trivalent atom, by pslibrary's PAW files with an added f projector that was set by agreement with VASP.", "In real Pr₂O₃, 4f levels can lie inside this gap, which may then be narrower by over 1 eV, with a higher valence edge, and neither code has them.", "Nothing tests how far the two crystals would react in time, or whether this interface could be grown. Other faces, endings or oxygen contents can give very different values."], "substrate": {"formula": "Mg2Ge", "space_group": "Fm-3m", "lattice_lengths_A": [6.343, 6.343, 6.343], "face": "(111)", "cells_in_the_ending": 1, "outer_planes_before_relaxing": "Mg, Ge at 0.9 Å, Mg at 1.8 Å", "on_the_relaxed_bare_face": "each element's outermost atom lies at a depth of 0.0 Å for Mg and 0.7 Å for Ge", "hse06_gap_eV": 0.42, "r2scan_rvv10_gap_without_spin_orbit_coupling_eV": 0.39, "spin_orbit_coupling_included": true, "bare_ionisation_energy_eV": 3.28, "bare_electron_affinity_eV": 2.86}, "film": {"formula": "Pr2O3", "space_group": "P-3m1", "lattice_lengths_A": [3.882, 3.882, 6.031], "face": "(0001)", "cells_in_the_ending": 1, "outer_planes_before_relaxing": "O, Pr at 0.6 Å, O at 2.1 Å", "on_the_relaxed_bare_face": "each element's outermost atom lies at a depth of 0.0 Å for O and 0.6 Å for Pr", "note": "The lattice lengths are the unstrained crystal's, and the bare levels the strained film's.", "hse06_gap_eV": 5.2, "r2scan_rvv10_gap_without_spin_orbit_coupling_eV": 4.14, "spin_orbit_coupling_included": true, "bare_ionisation_energy_eV": 6.63, "bare_electron_affinity_eV": 1.43}, "fit": "4 cells of Pr₂O₃(0001) on 3 of Mg₂Ge(111), with [2-1-10] along [1-21], in 52.3 Å² and 123 atoms; the film is strained by +0.1% and +0.1% in the plane and +0.1% along its normal", "values": {"valence_offset_eV": -3.5, "conduction_offset_eV": 1.28, "work_of_separation_J_per_m2": 1.04, "shortest_distance_across_A": 2.0, "interface_dipole_eV": -0.15, "alignment": "straddling (type I), with the lower conduction edge in Mg₂Ge and the higher valence edge in Mg₂Ge"}, "standard_errors": {}, "definitions": {"valence_offset_eV": "The film's valence edge less the substrate's.", "conduction_offset_eV": "The film's conduction edge less the substrate's.", "work_of_separation_J_per_m2": "The energy to part the interface into two relaxed slabs, with the film still strained.", "shortest_distance_across_A": "The shortest distance between an atom of the substrate and one of the film.", "interface_dipole_eV": "How far joining raises the film's levels against the substrate's, from where a common vacuum level puts them."}, "search": ["the learned potential PET-MAD, with D3's dispersion, relaxed 32 placings, and has a work of separation of 1.15 J/m² for this one", "Mg₂Ge ends, before relaxing and in one cell of its face, in Mg, Ge at 0.9 Å, Mg at 1.8 Å", "Pr₂O₃ ends, before relaxing and in one cell of its face, in O, Pr at 0.6 Å, O at 2.1 Å", "the potential has no spin, and was given La in place of Pr"], "other_endings": [], "bonding": "shortest distance across 2.00 Å (O–Mg, the film's atom first); contacts within 1.17 times their covalent radii and 0.7 Å of both atoms' shortest: O–Mg 5.7 per nm² at 2.00 Å, Pr–Ge 5.7 per nm² at 3.48 Å", "structure": {"cell_A": [[0.0, 7.768, 0.0], [-6.727, -3.884, 0.0], [0.0, 0.0, 56.0]], "symbols": "Mg Ge Mg Mg Ge Mg Mg Ge Mg Mg Ge Mg Mg Ge Mg Mg Ge Mg Mg Ge Mg Mg Ge Mg Mg Ge Mg Mg Ge Mg Mg Ge Mg Mg Ge Mg Mg Ge Mg Mg Ge Mg Mg Ge Mg Mg Ge Mg Mg Ge Mg Mg Ge Mg Mg Ge Mg Mg Ge Mg Mg Ge Mg O Pr O Pr O O Pr O Pr O O Pr O Pr O O Pr O Pr O O Pr O Pr O O Pr O Pr O O Pr O Pr O O Pr O Pr O O Pr O Pr O O Pr O Pr O O Pr O Pr O O Pr O Pr O", "substrate_atoms": 63, "positions_from_the_learned_potential_A": [[-4.49, 2.59, 6.81], [-4.49, -0.0, 7.51], [-2.24, 1.3, 8.51], [-4.48, -0.0, 10.31], [-2.24, 1.29, 11.25], [-4.48, 2.59, 12.15], [-2.24, 1.29, 13.98], [-4.48, 2.59, 14.89], [-4.48, 0.0, 15.81], [-4.48, 2.59, 17.64], [-4.48, 0.0, 18.56], [-2.24, 1.29, 19.47], [-4.48, 0.0, 21.3], [-2.24, 1.29, 22.22], [-4.48, 2.59, 23.13], [-2.24, 1.29, 24.96], [-4.49, 2.59, 25.88], [-4.45, 0.0, 26.82], [-4.49, 2.59, 28.64], [-4.39, -0.02, 29.56], [-2.13, 1.5, 30.41], [-0.0, 2.59, 6.81], [-0.0, -0.0, 7.51], [-4.48, -2.59, 8.51], [-6.73, 3.88, 10.31], [-4.48, -2.59, 11.25], [-0.0, 2.59, 12.15], [-4.48, -2.59, 13.98], [0.0, 2.59, 14.89], [0.0, 0.0, 15.81], [0.0, 2.59, 17.64], [0.0, 0.0, 18.56], [-4.48, -2.59, 19.47], [0.0, 0.0, 21.3], [-4.48, -2.59, 22.22], [0.0, 2.59, 23.13], [-4.48, -2.59, 24.96], [-0.0, 2.59, 25.87], [-0.02, 7.74, 26.82], [-0.01, 2.59, 28.56], [-0.07, 7.68, 29.56], [-4.73, -2.59, 30.41], [-2.24, -1.29, 6.81], [-2.24, 3.88, 7.51], [-6.73, 1.3, 8.51], [-2.24, 3.88, 10.31], [-6.73, 1.29, 11.25], [-2.24, 6.47, 12.15], [-0.0, 5.18, 13.98], [-2.24, -1.29, 14.89], [-2.24, 3.88, 15.81], [-2.24, -1.29, 17.64], [-2.24, 3.88, 18.56], [-0.0, 5.18, 19.47], [-2.24, 3.88, 21.3], [0.0, 5.18, 22.22], [-2.24, -1.29, 23.13], [0.0, 5.18, 24.96], [-2.24, -1.29, 25.83], [-2.26, 3.91, 26.82], [-2.25, -1.3, 28.61], [-2.28, 3.98, 29.56], [-6.61, 1.09, 30.41], [-0.01, 6.48, 49.19], [-5.62, 0.66, 48.54], [-1.13, 4.55, 46.99], [-0.02, 6.48, 45.47], [-5.62, 0.66, 44.79], [-0.01, 6.48, 43.0], [-5.62, 0.66, 42.35], [-1.13, 4.54, 40.86], [-0.01, 6.48, 39.37], [-5.62, 0.66, 38.72], [-0.05, 6.5, 36.85], [-5.66, 0.64, 36.29], [-1.21, 4.13, 34.71], [-6.69, 3.0, 33.06], [-6.11, 0.89, 32.33], [-0.01, 2.6, 49.19], [-5.62, -3.23, 48.54], [-1.13, 0.66, 46.99], [-0.02, 2.6, 45.47], [-5.62, -3.23, 44.79], [-0.01, 2.6, 43.0], [-5.62, -3.23, 42.35], [-1.13, 0.66, 40.86], [-0.01, 2.6, 39.37], [-5.62, -3.23, 38.72], [-0.01, 2.6, 37.0], [-5.62, -3.19, 36.28], [-0.74, 0.78, 34.71], [-0.01, 2.6, 33.23], [-5.16, -2.9, 32.33], [-3.38, 4.54, 49.19], [-2.26, 2.6, 48.54], [-4.49, 2.6, 46.99], [-3.38, 4.54, 45.47], [-2.25, 2.6, 44.79], [-3.38, 4.54, 43.0], [-2.25, 2.6, 42.35], [-4.5, 2.6, 40.86], [-3.38, 4.54, 39.37], [-2.25, 2.6, 38.72], [-3.34, 4.57, 36.84], [-2.22, 2.58, 36.28], [-4.49, 2.6, 34.37], [-3.05, 4.29, 33.06], [-2.19, 2.04, 32.33], [-3.38, 0.66, 49.19], [-2.26, -1.29, 48.54], [-4.49, -1.28, 46.99], [-3.38, 0.66, 45.47], [-2.25, -1.28, 44.79], [-3.38, 0.66, 43.0], [-2.25, -1.28, 42.35], [-4.5, -1.28, 40.86], [-3.38, 0.66, 39.37], [-2.25, -1.28, 38.72], [-3.37, 0.62, 36.85], [-2.26, -1.28, 36.14], [-4.8, -1.0, 34.71], [-3.75, 0.5, 33.07], [-2.25, -1.29, 33.25]], "relaxed_positions_A": [[-4.49, 2.59, 6.81], [-4.49, -0.0, 7.51], [-2.24, 1.3, 8.51], [-4.48, -0.0, 10.31], [-2.24, 1.29, 11.25], [-4.48, 2.59, 12.15], [-2.24, 1.29, 13.98], [-4.48, 2.59, 14.89], [-4.48, 0.0, 15.81], [-4.48, 2.59, 17.64], [-4.48, 0.0, 18.56], [-2.24, 1.29, 19.47], [-4.48, 0.0, 21.3], [-2.24, 1.29, 22.22], [-4.48, 2.59, 23.13], [-2.24, 1.29, 24.96], [-4.49, 2.59, 25.9], [-4.45, -0.0, 26.82], [-4.49, 2.59, 28.66], [-4.36, -0.02, 29.61], [-2.14, 1.49, 30.4], [-0.0, 2.59, 6.81], [-0.0, -0.0, 7.51], [-4.48, -2.59, 8.51], [-6.73, 3.88, 10.31], [-4.48, -2.59, 11.25], [0.0, 2.59, 12.15], [-4.48, -2.59, 13.98], [0.0, 2.59, 14.89], [0.0, 0.0, 15.81], [0.0, 2.59, 17.64], [0.0, 0.0, 18.56], [-4.48, -2.59, 19.47], [0.0, 0.0, 21.3], [-4.48, -2.59, 22.22], [0.0, 2.59, 23.13], [-4.48, -2.59, 24.96], [-0.0, 2.59, 25.9], [-0.02, 7.74, 26.82], [-0.0, 2.59, 28.59], [-0.08, 7.67, 29.61], [-4.71, -2.59, 30.4], [-2.24, -1.29, 6.81], [-2.24, 3.88, 7.51], [-6.73, 1.3, 8.51], [-2.24, 3.88, 10.31], [-6.73, 1.29, 11.25], [-2.24, 6.47, 12.15], [0.0, 5.18, 13.98], [-2.24, -1.29, 14.89], [-2.24, 3.88, 15.81], [-2.24, -1.29, 17.64], [-2.24, 3.88, 18.56], [0.0, 5.18, 19.47], [-2.24, 3.88, 21.3], [0.0, 5.18, 22.22], [-2.24, -1.29, 23.13], [0.0, 5.18, 24.96], [-2.24, -1.29, 25.84], [-2.26, 3.92, 26.82], [-2.24, -1.29, 28.62], [-2.29, 4.0, 29.61], [-6.61, 1.11, 30.4], [-0.01, 6.48, 49.02], [-5.61, 0.65, 48.36], [-1.12, 4.54, 46.81], [-0.01, 6.48, 45.3], [-5.61, 0.65, 44.61], [-0.01, 6.48, 42.82], [-5.61, 0.65, 42.17], [-1.13, 4.54, 40.68], [-0.01, 6.48, 39.19], [-5.61, 0.65, 38.55], [-0.04, 6.5, 36.71], [-5.66, 0.63, 36.15], [-1.18, 4.14, 34.64], [-6.67, 3.01, 32.99], [-6.09, 0.87, 32.32], [-0.01, 2.59, 49.02], [-5.61, -3.23, 48.36], [-1.12, 0.66, 46.81], [-0.01, 2.59, 45.3], [-5.61, -3.23, 44.61], [-0.01, 2.59, 42.82], [-5.61, -3.23, 42.17], [-1.13, 0.65, 40.68], [-0.01, 2.59, 39.19], [-5.61, -3.23, 38.55], [-0.01, 2.59, 36.88], [-5.6, -3.18, 36.15], [-0.76, 0.81, 34.64], [-0.0, 2.59, 33.17], [-5.18, -2.92, 32.32], [-3.37, 4.54, 49.02], [-2.25, 2.59, 48.36], [-4.49, 2.6, 46.81], [-3.37, 4.53, 45.3], [-2.25, 2.59, 44.61], [-3.37, 4.54, 42.82], [-2.25, 2.59, 42.17], [-4.49, 2.59, 40.68], [-3.37, 4.54, 39.19], [-2.25, 2.59, 38.55], [-3.33, 4.56, 36.71], [-2.21, 2.56, 36.15], [-4.49, 2.59, 34.33], [-3.04, 4.27, 32.99], [-2.19, 2.06, 32.32], [-3.37, 0.65, 49.02], [-2.25, -1.29, 48.36], [-4.49, -1.29, 46.81], [-3.37, 0.65, 45.3], [-2.25, -1.29, 44.61], [-3.37, 0.65, 42.82], [-2.25, -1.29, 42.17], [-4.49, -1.29, 40.68], [-3.37, 0.65, 39.19], [-2.25, -1.29, 38.55], [-3.37, 0.61, 36.71], [-2.25, -1.29, 35.96], [-4.81, -1.05, 34.64], [-3.76, 0.5, 32.99], [-2.25, -1.29, 33.28]], "largest_force_eV_per_A": 0.025}, "run_times": ["structure search with the learned potential PET-MAD and D3 (123 atoms): 162 s on 16 vCPUs (AMD EPYC).", "r²SCAN+rVV10 potentials and edges of a bulk crystal in our DFT code, 2 runs (3 to 5 atoms): 4 to 10 s each on 16 vCPUs (AMD EPYC, Intel Xeon).", "HSE06 band edges of a bulk crystal in our DFT code (3 atoms): 9 s on 16 vCPUs (AMD EPYC).", "HSE06 band edges of a bulk crystal in our DFT code (5 atoms): 28 s on 16 vCPUs (Intel Xeon).", "r²SCAN+rVV10 relaxation of a slab in our DFT code, 3 runs (60 to 123 atoms): 95 to 1,496 s each on 16 vCPUs (Intel Xeon).", "r²SCAN+rVV10 single point of a slab in our DFT code, 3 runs (60 to 123 atoms): 77 to 373 s each on 16 vCPUs (Intel Xeon)."]}